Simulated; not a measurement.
{"series": "Ordered monolayers: R–C≡CH → RCC* + ½ H₂; bare Co(0001); 5.44 molecules per nm²", "what_changes": "the tail", "about": "These values are gathered from the members' own records, and the series may have further members that aren't given here. A pair of members is compared in the methods that have both. The methods disagree on it if two put it in opposite orders, each by more than any stated margin, and it's otherwise too close to tell if one is within that margin. Signs are counted likewise. A percentage is null where the mean size is within the margin. Agreement between methods doesn't show that they're right.", "quantities": [{"quantity": "the energy of the equation, per molecule, in eV", "methods_and_checks": ["Plane-wave PAW DFT in VASP 6.6.1, at 0 K with no vibrations. rev-vdW-DF2 relaxed the structures, and r²SCAN+rVV10, optB88-vdW and BEEF-vdW are single points on those. These calculations missed our marks against measured monolayers, as their changes of work function are off by 69 to 87%, mostly too negative, and their energies are unchecked. A second, harder search of 55 random layers found a packing over 0.1 eV lower for 3 of them, by up to 0.3 eV (16%). It moved their changes of work function, which depend strongly on the packing, by about 0.14 eV (12%) on average, and by up to 1.6 eV."], "members": [{"member": "R = butyl", "rev-vdW-DF2": -2.2, "r²SCAN+rVV10": -2.13, "optB88-vdW": -2.14, "BEEF-vdW": -1.38}, {"member": "R = octyl", "rev-vdW-DF2": -2.55, "r²SCAN+rVV10": -2.5, "optB88-vdW": -2.63, "BEEF-vdW": -1.61}, {"member": "R = dodecyl", "rev-vdW-DF2": -2.88, "r²SCAN+rVV10": -2.84, "optB88-vdW": -3.11, "BEEF-vdW": -1.87}, {"member": "R = octadecyl", "rev-vdW-DF2": -3.34, "r²SCAN+rVV10": -3.24, "optB88-vdW": -3.79, "BEEF-vdW": -2.31}], "agreement": {"margin": 0.1, "all methods": {"on_each_member's_sign": {"agree": 4, "disagree": 0}, "on_each_pair's_order": {"agree": 6, "disagree": 0}}, "r²SCAN+rVV10 against rev-vdW-DF2": {"on_each_member's_sign": {"agree": 4, "disagree": 0}, "on_each_pair's_order": {"agree": 6, "disagree": 0}, "mean_difference": 0.065, "mean_absolute_difference_as_percent_of_the_mean_size": 2.4, "mean_absolute_difference_in_changes_between_members_as_percent_of_their_mean_size": 5.3}, "optB88-vdW against rev-vdW-DF2": {"on_each_member's_sign": {"agree": 4, "disagree": 0}, "on_each_pair's_order": {"agree": 6, "disagree": 0}, "mean_difference": -0.175, "mean_absolute_difference_as_percent_of_the_mean_size": 7.5, "mean_absolute_difference_in_changes_between_members_as_percent_of_their_mean_size": 44.8}, "BEEF-vdW against rev-vdW-DF2": {"on_each_member's_sign": {"agree": 4, "disagree": 0}, "on_each_pair's_order": {"agree": 6, "disagree": 0}, "mean_difference": 0.95, "mean_absolute_difference_as_percent_of_the_mean_size": 34.6, "mean_absolute_difference_in_changes_between_members_as_percent_of_their_mean_size": 18.7}}}, {"quantity": "the change of work function, in eV", "methods_and_checks": ["Plane-wave PAW DFT in VASP 6.6.1, at 0 K with no vibrations. rev-vdW-DF2 relaxed the structures, and r²SCAN+rVV10, optB88-vdW and BEEF-vdW are single points on those. These calculations missed our marks against measured monolayers, as their changes of work function are off by 69 to 87%, mostly too negative, and their energies are unchecked. A second, harder search of 55 random layers found a packing over 0.1 eV lower for 3 of them, by up to 0.3 eV (16%). It moved their changes of work function, which depend strongly on the packing, by about 0.14 eV (12%) on average, and by up to 1.6 eV."], "members": [{"member": "R = butyl", "rev-vdW-DF2": -1.45, "r²SCAN+rVV10": -1.45, "optB88-vdW": -1.37, "BEEF-vdW": -1.2}, {"member": "R = octyl", "rev-vdW-DF2": -1.47, "r²SCAN+rVV10": -1.5, "optB88-vdW": -1.41, "BEEF-vdW": -1.24}, {"member": "R = dodecyl", "rev-vdW-DF2": -1.46, "r²SCAN+rVV10": -1.49, "optB88-vdW": -1.41, "BEEF-vdW": -1.22}, {"member": "R = octadecyl", "rev-vdW-DF2": -1.43, "r²SCAN+rVV10": -1.48, "optB88-vdW": -1.37, "BEEF-vdW": -1.21}], "agreement": {"margin": 0.3, "all methods": {"on_each_member's_sign": {"agree": 4, "disagree": 0}, "on_each_pair's_order": {"agree": 0, "disagree": 0, "too_close_to_tell": 6}}, "r²SCAN+rVV10 against rev-vdW-DF2": {"on_each_member's_sign": {"agree": 4, "disagree": 0}, "on_each_pair's_order": {"agree": 0, "disagree": 0, "too_close_to_tell": 6}, "mean_difference": -0.0275, "mean_absolute_difference_as_percent_of_the_mean_size": 1.9, "mean_absolute_difference_in_changes_between_members_as_percent_of_their_mean_size": null}, "optB88-vdW against rev-vdW-DF2": {"on_each_member's_sign": {"agree": 4, "disagree": 0}, "on_each_pair's_order": {"agree": 0, "disagree": 0, "too_close_to_tell": 6}, "mean_difference": 0.0625, "mean_absolute_difference_as_percent_of_the_mean_size": 4.3, "mean_absolute_difference_in_changes_between_members_as_percent_of_their_mean_size": null}, "BEEF-vdW against rev-vdW-DF2": {"on_each_member's_sign": {"agree": 4, "disagree": 0}, "on_each_pair's_order": {"agree": 0, "disagree": 0, "too_close_to_tell": 6}, "mean_difference": 0.235, "mean_absolute_difference_as_percent_of_the_mean_size": 16.2, "mean_absolute_difference_in_changes_between_members_as_percent_of_their_mean_size": null}}}]}